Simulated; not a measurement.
{"formula": "Tl3OAt", "space_group": "P6_3/mmc", "property": "Bader charges", "method": {"name": "r²SCAN+rVV10, with Bader's analysis of the density", "program": "our DFT code", "known_error": "In our tests on over 100 crystals, our DFT code's and VASP's mean charges of an element differed by 0.01 e in the median, and by about 0.3 e at most, in perchlorates, where our DFT code's match a calculation with all the electrons."}, "notes": ["A Bader charge is not an oxidation state: in a salt it's usually smaller, and in an alloy it also counts how the atoms share the space.", "Our own script averages the atoms' charges, and gives any maximum of the density on a bond between two like atoms of a non-metal or metalloid to those atoms.", "The values leave out spin–orbit coupling.", "The remaining notes are on the crystal's structure and ground state.", "Nearly all the compounds of At from which the hull is built are copies of like elements' compounds, so a missing competing phase is likelier than usual.", "Spin–orbit coupling, left out unless a result names it, is strong in At. In our r²SCAN tests it raised four astatides' formation energies by 0.2 eV per At atom, lowered KAtF₄'s by as much, and narrowed the astatides' gaps by up to 0.9 eV.", "The ground state's two gaps alone don't show whether spin–orbit coupling has inverted the bands.", "The gap in r²SCAN+rVV10 is typically 20 to 30% too narrow, by our tests.", "With spin–orbit coupling a gap in r²SCAN+rVV10 is usually too narrow, unless the bands are inverted, so it needn't be nearer the real one than the gap without."], "values": {"mean_charges_e": {"Tl": 0.57, "O": -1.18, "At": -0.51}, "mean_basin_volumes_Å3": {"Tl": 29.0, "O": 13.5, "At": 45.4}}, "structure": {"cell": {"a": 7.251, "c": 6.414}, "sites": [["Tl", "6h", 0.8417, 0.6834, 0.25], ["O", "2a", 0, 0, 0], ["At", "2c", "1/3", "2/3", 0.25]], "relaxed_in": "r²SCAN+rVV10", "starting_structure": "a guess, made by putting other elements into another crystal's structure, with its cell estimated from like compounds, by learned potentials and a fit to DFT's volumes"}, "ground_state": {"method": "r²SCAN+rVV10", "program": "our DFT code", "energy_above_hull_meV_per_atom": 0, "magnetic_order": "none"}, "run_times": {"this_property": ["Our DFT code, r²SCAN+rVV10 single point with Bader charges (10 atoms, 150 k-points): 42 s on 4 vCPUs (Intel Xeon)."]}}